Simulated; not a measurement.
{"property": "cleavage with guests", "host": "AlN", "host_structure": "wurtzite", "plane": "(1 0 -1 0)", "guest": "C on Al sites", "coverage": "1.62 per nm², which is 1 in 4 of the plane's own cells", "series": ["The cleavage of wurtzite AlN on (1 0 -1 0), with guests on Al sites, 1 in 4 cells", "The cleavage of wurtzite AlN on (1 0 -1 0), with C on Al sites"], "definition": "The guests lie in an ordered sheet at the cut. The work of separation is the energy to part the crystal at a cut, per unit area, and so is the sum of the two new faces' energies. The rigid one moves the two sides apart with no atom relaxed, and the traction is its slope with the opening. The relaxed work's change for each guest is the guest's energy on the new face less that in the crystal, which is the segregation energy in Rice and Wang's theory of embrittlement. A negative one weakens the crystal. The number of guests is fixed, as in a fast fracture, and every cell is neutral. The relaxed work takes them from their lowest form in the crystal to their lowest on a face, and the rigid one parts the crystal as it has relaxed around them. The rigid values are those of one cut. The cut one layer further along, or one that leaves the guests on the other half, can be weaker. Other defects of the same atoms in the crystal, such as an interstitial guest beside a vacancy, weren't searched, and may be lower. The z axis is the plane's normal, so a slab's upper face is (1 0 -1 0).", "method": "r²SCAN in VASP 6.6.1 (a patched build), on 64 sites that are 10.8 Å thick, in a cell of 7.96 × 7.96 Å at 77°, with about 12.5 Å of vacuum once they're apart. The learned potential PET-MAD ranked the plane's cuts, of which r²SCAN's lowest was taken, and searched the clean faces for a reconstruction in this cell. It then relaxed the guest from the faces' outermost Al sites, and from each sort of Al site in the crystal, in 58 relaxations. r²SCAN relaxed the lowest forms, and every value and structure here is DFT's. In the crystal the plane's lattice and the cell's lean were held, and its height relaxed on the coarser mesh, so the traction at no opening isn't quite zero. Moments were tried with the guest in the crystal and on a face. Proposed forms in which a layer peels off were left out, since in a metastable crystal they begin another phase. So were clean faces on which the search's heat or hard shakes had put an atom on another element's site, or sunk one metal below another, which takes diffusion. The slab's middle, with 16 of its atoms, was held as in the crystal. The rest was relaxed on 8 k-points, and the energy is on 25 k-points, with Gaussian smearing of 0.1 eV and, where its faces differ, a dipole correction. A relaxation had that only if the slab has a gap and its two vacuum levels differ by over 1 eV. The closed cell has the same points in the plane, and its cut was opened by lengthening its third vector, with fewer points along that as it opens. All values are from plane waves to 600 eV and the PAW datasets Al, N_GW_new and C_GW_new. Stresses were corrected for the basis's Pulay stress. Moments, parallel on each face, were tried on the atoms that lose bonds, in the rigid cut and in any low slab with a gap under 0.6 eV. A magnetic state is given if it's over 4 meV lower, so where moments are just setting in, a traction can be too high by a few per cent of the peak. PBEsol and r²SCAN+rVV10 repeated the key energies, and the traction at r²SCAN's peak, as single points on its structures, strained to their own lattices, but for r²SCAN+rVV10, which is on r²SCAN's. HSE06 repeated the relaxed work on the unstrained structures and 4 k-points, with r²SCAN's change to the finer mesh added. The other functionals had the starting moments of r²SCAN's magnetic states, and tried no others. Bader's charges are from critic2. Neighbours are listed out to 2.30 Å, or to 1.22 times the nearest one's distance if that is more, and gaps are those on the k-mesh. There is no spin–orbit coupling, zero-point motion or temperature.", "known_errors": "Values of this sort haven't been checked against measurements. In a few tests, a finer k-mesh, a thicker slab or single points in a second code, our DFT code, moved a guest's change in the relaxed work by about 0.01 eV, or under 1% of its cell's work. A harder search of 9 random cases moved none by over 0.01 eV. Those forms are included, but a face, or a guest on a site, may have a lower one too. The changes in the rigid work and the traction depend far more on the guest's form, and on how it lies to the cut: with N in AlN, two equally low forms give the first as 0.0 and −1.0 eV. ", "doubts": ["Some of these results are doubtful; see the notes after them."], "change_in_the_relaxed_work_eV_per_guest": {"r2SCAN": -3.75, "PBEsol": -3.65, "r2SCAN+rVV10": -3.75, "HSE06": -3.75}, "agreement_on_that_change": "The methods agree on the sign. They span 0.1 eV, or 3% of their mean size.", "change_in_the_relaxed_work_percent": {"r2SCAN": -20.1, "PBEsol": -20.1, "r2SCAN+rVV10": -18.6, "HSE06": -20.8}, "change_in_the_rigid_work_eV_per_guest": {"r2SCAN": -1.58, "PBEsol": -1.22, "r2SCAN+rVV10": -1.54}, "change_in_the_peak_traction_percent": {"r2SCAN": 4.3, "PBEsol": 5.8, "r2SCAN+rVV10": 4.3}, "agreement_on_the_traction's_change": "The methods agree on the sign. They span 1.5 percentage points, or 31% of their mean size.", "relaxed_work_of_separation_J_per_m2": {"with_guests": {"r2SCAN": 3.87, "PBEsol": 3.75, "r2SCAN+rVV10": 4.27, "HSE06": 3.7}, "clean": {"r2SCAN": 4.84, "PBEsol": 4.69, "r2SCAN+rVV10": 5.24, "HSE06": 4.67}}, "peak_traction_GPa": {"with_guests": {"r2SCAN": 46.4, "PBEsol": 44.5, "r2SCAN+rVV10": 47.3}, "clean": {"r2SCAN": 44.5, "PBEsol": 42.1, "r2SCAN+rVV10": 45.3}}, "cut": {"bonds_broken_in_the_cell": "8 Al–N of 1.89 Å", "outermost_atoms": "4 Al + 4 N on both faces", "gap_between_its_atomic_planes_ang": 1.79}, "perfect_crystal_r2SCAN": {"space_group": "P6_3mc (186)", "conventional_cell_to_which_the_indices_refer": {"a_ang": 3.105, "c_ang": 4.975, "gamma": 120.0}, "gap_eV": 4.93, "atoms": [{"element": "Al", "neighbours_ang": "3 N at 1.887, 1 N at 1.899", "bader_charge_e": 2.41}, {"element": "N", "neighbours_ang": "3 Al at 1.887, 1 Al at 1.899", "bader_charge_e": -2.41}]}, "guest_in_the_crystal_r2SCAN": {"distance_from_the_cut's_middle_ang": 0.62, "neighbours_ang": "2 N at 1.491, 1 N at 1.497", "bader_charge_e": 0.86, "moment_muB": 0.48, "expansion_along_the_normal_ang": -0.06, "gap_eV": 1.92, "starts_on_the_coarser_mesh": [{"start": "one of the search's", "energy_eV": 1.18, "distance_from_the_cut's_middle_ang": 0.63, "neighbours_ang": "2 N at 1.450, 2 N at 2.181"}, {"start": "a trial of moments on every atom", "energy_eV": 0.76, "distance_from_the_cut's_middle_ang": 0.59, "neighbours_ang": "2 N at 1.431, 2 N at 2.231", "moment_muB": 0.44}, {"start": "a shake of the best", "ended": "as the one given"}], "structure": {"cell_ang": [[6.21, -4.975, 0.0], [6.21, 4.975, 0.0], [0.0, 0.0, 10.693]], "atoms_ang": ["Al -0.036 0.032 0.911", "N -0.003 -1.859 0.874", "Al 1.523 -2.492 1.786", "N 1.513 -4.411 1.753", "Al 1.551 0.001 3.557", "N 1.560 -1.899 3.574", "Al 3.121 -2.479 4.477", "N 3.098 -4.378 4.444", "Al 3.125 0.016 6.246", "N 3.169 -1.883 6.291", "Al 4.747 -2.493 7.177", "N 4.674 -4.372 7.128", "Al 4.721 -0.013 8.945", "N 4.814 -1.992 9.103", "N 6.098 -4.098 9.861", "Al 3.100 0.004 0.884", "N 3.067 -1.885 0.917", "Al 4.600 -2.512 1.768", "N 4.621 -4.390 1.790", "Al 4.666 0.002 3.549", "N 4.665 -1.895 3.543", "Al 6.214 -2.485 4.437", "N 6.207 -4.383 4.441", "Al 6.233 0.020 6.243", "N 6.239 -1.878 6.222", "Al 7.809 -2.452 7.115", "N 7.770 -4.357 7.102", "Al 7.786 -0.054 8.886", "N 7.956 -1.855 8.802", "Al 9.353 -2.455 9.756", "N 9.362 -4.374 9.799", "Al 6.198 -0.031 0.809", "N 6.106 -2.006 0.661", "Al 7.742 -2.504 1.674", "N 7.748 -4.382 1.759", "Al 7.753 -0.002 3.549", "N 7.738 -1.903 3.483", "Al 9.312 -2.488 4.403", "N 9.319 -4.390 4.437", "Al 9.319 0.011 6.237", "N 9.355 -1.888 6.170", "Al 10.882 -2.465 7.128", "N 10.884 -4.390 7.155", "Al 10.830 0.043 8.914", "N 10.946 -1.840 8.913", "Al 12.463 -2.465 9.786", "N 12.462 -4.351 9.773", "Al 9.293 -0.007 0.874", "N 9.317 -1.898 0.868", "Al 10.868 -2.491 1.752", "N 10.883 -4.402 1.751", "Al 10.858 -0.009 3.569", "N 10.877 -1.905 3.537", "Al 12.421 -2.486 4.456", "N 12.419 -4.381 4.447", "Al 12.433 0.009 6.233", "N 12.441 -1.884 6.235", "Al 13.995 -2.441 7.151", "N 13.987 -4.333 7.118", "Al 13.967 0.184 8.919", "N 13.990 -1.768 8.933", "Al 15.502 -2.467 9.840", "N 15.505 -4.341 9.805", "C 5.735 -2.672 10.067"]}}, "guest_on_a_face_r2SCAN": {"face": "upper", "height_over_the_host's_outermost_atom_ang": -0.79, "neighbours_ang": "1 N at 1.317, 1 N at 1.413, 1 N at 1.474", "bader_charge_e": 1.45, "moment_muB": 0.03, "slab_gap_eV": 1.01, "ionisation_energy_of_the_highest_filled_level_which_may_be_a_surface_state_eV": {"upper_face": 4.07, "lower_face": 3.4}, "moment_muB_per_cell": 1.0, "starts_on_the_coarser_mesh": [{"start": "one of the search's", "energy_eV": 0.45, "face": "upper", "height_over_the_host's_outermost_atom_ang": -0.59, "neighbours_ang": "1 N at 1.324, 2 N at 1.445"}, {"start": "a trial of moments", "energy_eV": 0.21, "face": "upper", "height_over_the_host's_outermost_atom_ang": -0.58, "neighbours_ang": "1 N at 1.323, 2 N at 1.442", "moment_muB": 0.06}, {"start": "a shake of the best", "ended": "as the one given"}], "structure": {"cell_ang": [[6.21, -4.975, 0.0], [6.21, 4.975, 0.0], [0.0, 0.0, 21.5]], "atoms_ang": ["Al 0.000 0.862 6.568", "N 0.000 -2.385 6.321", "Al 1.552 -1.793 7.033", "N 1.553 -4.877 7.106", "Al 1.553 -0.024 9.019", "N 1.552 -1.894 8.996", "Al 3.104 -2.476 9.835", "N 3.104 -4.375 9.835", "Al 3.104 0.011 11.628", "N 3.104 -1.887 11.628", "Al 4.686 -2.514 12.424", "N 4.655 -4.371 12.479", "Al 4.606 0.609 14.348", "N 4.922 -2.339 14.386", "N 6.217 -4.984 15.156", "Al 3.105 0.862 6.570", "N 3.104 -2.384 6.319", "Al 4.657 -1.793 7.033", "N 4.657 -4.877 7.104", "Al 4.657 -0.025 9.021", "N 4.656 -1.897 8.993", "Al 6.209 -2.476 9.835", "N 6.209 -4.375 9.835", "Al 6.209 0.011 11.628", "N 6.209 -1.887 11.628", "Al 7.744 -2.490 12.455", "N 7.768 -4.360 12.492", "Al 7.821 0.542 14.337", "N 7.426 -2.314 14.375", "Al 9.297 -1.724 15.364", "N 9.283 -4.953 15.068", "Al 6.209 0.862 6.571", "N 6.209 -2.385 6.319", "Al 7.762 -1.793 7.033", "N 7.761 -4.877 7.105", "Al 7.761 -0.027 9.020", "N 7.762 -1.897 8.991", "Al 9.314 -2.476 9.835", "N 9.314 -4.375 9.835", "Al 9.314 0.011 11.628", "N 9.314 -1.887 11.628", "Al 10.852 -2.498 12.482", "N 10.866 -4.381 12.440", "Al 10.929 0.646 14.434", "N 10.849 -2.487 14.410", "Al 12.423 -1.722 14.900", "N 12.400 -5.312 14.783", "Al 9.314 0.862 6.569", "N 9.315 -2.385 6.318", "Al 10.866 -1.793 7.033", "N 10.866 -4.878 7.107", "Al 10.866 -0.026 9.018", "N 10.866 -1.896 8.993", "Al 12.419 -2.476 9.835", "N 12.419 -4.375 9.835", "Al 12.419 0.011 11.628", "N 12.419 -1.887 11.628", "Al 13.970 -2.522 12.456", "N 13.970 -4.393 12.435", "Al 13.909 0.703 14.463", "N 13.999 -2.523 14.403", "Al 15.591 -1.719 14.918", "N 15.565 -4.911 15.091", "C 6.203 -1.637 14.579"]}}, "clean_slab_r2SCAN": {"slab_gap_eV": 3.51, "ionisation_energy_of_the_highest_filled_level_which_may_be_a_surface_state_eV": 5.92, "largest_move_from_the_crystal's_sites_ang": 0.91}, "rigid_opening_with_guests_r2SCAN": {"columns": ["opening_ang", "energy_J_per_m2", "traction_GPa", "gap_eV", "largest_moment_muB"], "rows": ["0 | 0.0 | 0.04 | 1.92 | 0.48", "0.25 | 0.609 | 40.1 | 1.69 | 0.52", "0.41 | 1.313 | 46.3 | 1.22 | 0.54", "0.45 | 1.499 | 46.4 | 1.08 | 0.54", "0.65 | 2.374 | 38.6 | 0.81 | 0.45", "0.9 | 3.222 | 30.3 | 1.28 | 0.4", "1.4 | 4.405 | 17.3 | 1.5 | 0.4", "2.2 | 5.225 | 5.41 | 1.19 | 0.38", "apart | 5.595 | – | 0.95 | 0.34"]}, "rigid_opening_clean_r2SCAN": {"columns": ["opening_ang", "energy_J_per_m2", "traction_GPa", "gap_eV"], "rows": ["0 | 0.0 | 0.0 | 4.93", "0.25 | 0.578 | 38.1 | 4.64", "0.45 | 1.426 | 44.5 | 4.35", "0.65 | 2.302 | 42.3 | 4.01", "0.9 | 3.273 | 35.0 | 3.47", "1.4 | 4.626 | 19.7 | 2.49", "2.2 | 5.569 | 6.28 | 1.83", "apart | 6.005 | – | 1.73"]}, "notes_on_the_results": {"doubts": ["The clean slab's relaxation reaches its held middle, whose bonds changed by up to 1.4% and whose forces reach 0.5 eV/Å. So a thicker slab may give a lower work."]}, "run_times": ["r²SCAN relaxation of the crystal, in VASP (4 atoms): 196 s on 16 vCPUs (AMD EPYC).", "a search of cuts and their faces on the learned potential PET-MAD (16 atoms): 125 s on 16 vCPUs (AMD EPYC).", "r²SCAN relaxation of a slab, in VASP, 2 runs (16 atoms): 266 to 466 s each on 16 vCPUs (AMD EPYC).", "r²SCAN relaxation of a slab, from a shake, in VASP (16 atoms): 495 s on 16 vCPUs (AMD EPYC).", "a search of faces in a wider cell on the learned potential PET-MAD (64 atoms): 728 s on 16 vCPUs (AMD EPYC).", "r²SCAN relaxation of a slab, in VASP, 3 runs (64 atoms): 514 to 1,663 s each on 32 vCPUs (AMD EPYC, Intel Xeon).", "r²SCAN relaxation of a slab, from a shake, in VASP, 2 runs (64 atoms): 3,488 to 3,745 s each on 32 vCPUs (AMD EPYC, Intel Xeon).", "a search of a guest's sites on the learned potential PET-MAD (64 atoms): 294 s on 16 vCPUs (AMD EPYC).", "r²SCAN single point of the closed cell, in VASP, 5 runs (64 atoms): 88 to 2,070 s each on 32 vCPUs (AMD EPYC, Intel Xeon).", "r²SCAN single point of a slab, in VASP, 7 runs (64 atoms): 296 to 4,603 s each on 32 vCPUs (AMD EPYC, Intel Xeon).", "r²SCAN single point of a partly opened cut, in VASP, 16 runs (64 atoms): 334 to 5,017 s each on 32 vCPUs (AMD EPYC, Intel Xeon).", "PBEsol relaxation of the crystal, in VASP (4 atoms): 38 s on 16 vCPUs (AMD EPYC).", "PBEsol single point of the closed cell, in VASP, 2 runs (64 atoms): 258 to 1,260 s each on 32 vCPUs (AMD EPYC, Intel Xeon).", "PBEsol single point of a slab, in VASP, 4 runs (64 atoms): 474 to 2,855 s each on 32 vCPUs (AMD EPYC).", "PBEsol single point of a partly opened cut, in VASP, 2 runs (64 atoms): 343 to 1,761 s each on 32 vCPUs (AMD EPYC, Intel Xeon).", "r²SCAN+rVV10 single point of the closed cell, in VASP, 2 runs (64 atoms): 637 to 1,684 s each on 32 vCPUs (AMD EPYC).", "r²SCAN+rVV10 single point of a slab, in VASP, 4 runs (64 atoms): 865 to 4,234 s each on 32 vCPUs (AMD EPYC, Intel Xeon).", "r²SCAN+rVV10 single point of a partly opened cut, in VASP, 2 runs (64 atoms): 528 to 2,569 s each on 32 vCPUs (AMD EPYC).", "HSE06 single point of the closed cell, in VASP, 2 runs (64 atoms): 988 to 1,868 s each on 32 vCPUs (AMD EPYC).", "HSE06 single point of a slab, in VASP, 2 runs (64 atoms): 2,573 to 4,434 s each on 32 vCPUs (AMD EPYC).", "r²SCAN relaxation of the crystal with its guest, in VASP, 2 runs (64 atoms): 1,598 to 2,339 s each on 32 vCPUs (AMD EPYC).", "r²SCAN relaxation of the crystal with its guest, from a shake, in VASP (64 atoms): 8,196 s on 32 vCPUs (AMD EPYC)."]}